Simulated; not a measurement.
{"material": "amorphous Sr₄₈Si₃₅Mg₁₇ oxide", "family": "silicate, aluminate and oxynitride glasses", "design": {"Al": 0, "Mg": 17, "Sr": 48, "La": 0, "Y": 0, "Sc": 0, "Ta": 0, "Ti": 0, "nitrogen": 0}, "nominal_atomic_percent": {"Sr": 20.43, "Si": 14.89, "Mg": 7.23, "O": 57.45}, "method": "One small cell of this glass, which a learned potential quenched from the melt. r²SCAN in the DFT code relaxed the atoms without spin, in a cell whose volume the potential had set, and HSE06 was run on the result. A gap lies between a cell's highest filled and lowest empty levels at Γ, so tail and defect states count. The formation energy is from the elements' crystals and O₂ and N₂ molecules, with no correction. The quench is many orders of magnitude faster than any real melt's, and the glass has no hydrogen or pores, so a deposited film may be denser or lighter. This composition may crystallise or unmix when it is really melted.", "check_against_measurements": "None of these values has been checked against measurements.", "atoms_in_the_cell": {"Mg": 6, "O": 47, "Si": 12, "Sr": 17}, "shows_crystalline_order": false, "formation_energy_ev_per_atom": -3.109, "r2scan_gap_ev": 3.655, "hse06_gap_ev": 4.679, "relaxation": {"converged": true, "steps": 7, "energy_change_ev": -0.091, "largest_force_left_ev_per_angstrom": 0.048}, "structure_from_the_learned_potential": {"cubic_cell_side_angstrom": 10.722, "positions_angstrom": {"Mg": [[9.705, 2.017, 5.279], [3.623, 2.638, 3.431], [6.494, 6.663, 8.468], [10.367, 2.884, 0.199], [3.12, 7.792, 2.468], [5.539, 4.922, 2.612]], "O": [[3.292, 9.2, 3.815], [9.797, 6.954, 0.935], [1.196, 7.998, 2.11], [4.265, 2.012, 7.026], [7.171, 4.92, 8.786], [4.761, 10.241, 8.167], [2.524, 4.955, 7.895], [8.691, 6.21, 5.042], [10.259, 4.454, 9.751], [6.696, 0.548, 0.42], [8.394, 8.801, 4.931], [3.431, 2.437, 10.299], [6.36, 4.972, 4.529], [6.804, 1.792, 8.57], [8.487, 2.309, 10.532], [2.767, 10.63, 0.195], [4.4, 8.014, 1.008], [8.469, 4.472, 2.991], [0.961, 4.191, 1.882], [10.435, 1.851, 7.052], [8.704, 10.146, 2.59], [5.475, 9.652, 5.293], [3.284, 3.97, 4.752], [2.088, 1.899, 2.597], [0.013, 9.175, 10.677], [6.519, 6.734, 2.125], [4.979, 5.368, 0.587], [2.427, 0.723, 8.413], [5.398, 2.961, 2.639], [0.829, 1.547, 10.221], [1.558, 6.996, 10.423], [8.173, 0.773, 4.814], [2.307, 7.605, 7.535], [6.595, 7.39, 10.311], [8.318, 3.536, 5.53], [3.953, 6.236, 5.92], [4.383, 0.936, 4.014], [10.243, 2.046, 2.047], [10.567, 10.352, 4.482], [0.393, 3.081, 4.352], [8.356, 10.555, 9.268], [7.338, 7.599, 6.929], [4.562, 6.554, 8.452], [1.65, 6.223, 4.68], [10.049, 7.831, 6.792], [3.92, 6.128, 3.295], [3.083, 10.573, 6.066]], "Si": [[0.754, 2.835, 2.784], [7.538, 1.129, 9.869], [3.128, 5.582, 4.627], [5.574, 6.903, 0.787], [4.103, 10.26, 4.75], [0.467, 7.763, 0.639], [3.319, 6.328, 7.455], [7.972, 4.764, 4.514], [3.769, 0.529, 7.441], [8.978, 10.185, 4.179], [8.679, 7.573, 6.019], [2.389, 1.222, 10.033]], "Sr": [[0.367, 6.297, 8.445], [2.52, 4.769, 0.128], [6.942, 10.189, 7.146], [3.462, 8.655, 9.556], [1.84, 2.952, 6.527], [7.864, 1.898, 2.28], [10.544, 5.926, 3.127], [8.202, 9.023, 0.546], [8.196, 5.258, 0.284], [8.781, 3.342, 8.087], [5.928, 7.422, 4.518], [0.734, 10.573, 1.957], [10.639, 10.676, 8.542], [1.387, 8.62, 5.458], [5.148, 3.615, 8.907], [4.6, 0.768, 1.449], [5.939, 2.551, 5.254]]}}, "structure_relaxed_by_dft": {"cubic_cell_side_angstrom": 10.722, "positions_angstrom": {"Mg": [[9.686, 2.08, 5.303], [3.592, 2.667, 3.417], [6.496, 6.651, 8.47], [10.379, 2.857, 0.192], [3.115, 7.785, 2.465], [5.508, 4.938, 2.61]], "O": [[3.349, 9.177, 3.831], [9.801, 6.965, 0.89], [1.2, 7.999, 2.08], [4.279, 1.986, 7.059], [7.21, 4.935, 8.835], [4.785, 10.215, 8.174], [2.496, 4.958, 7.869], [8.717, 6.207, 5.051], [10.366, 4.426, 9.747], [6.682, 0.605, 0.414], [8.336, 8.799, 4.914], [3.423, 2.422, 10.297], [6.363, 5.011, 4.519], [6.822, 1.822, 8.569], [8.499, 2.341, 10.52], [2.798, 10.618, 0.21], [4.384, 7.979, 1.005], [8.483, 4.485, 2.994], [0.945, 4.195, 1.901], [10.424, 1.849, 7.062], [8.673, 10.146, 2.579], [5.506, 9.722, 5.298], [3.313, 3.973, 4.784], [2.082, 1.911, 2.562], [0.017, 9.195, 10.662], [6.492, 6.723, 2.126], [4.988, 5.346, 0.564], [2.434, 0.687, 8.427], [5.383, 2.977, 2.646], [0.844, 1.519, 10.236], [1.543, 7.002, 10.39], [8.259, 0.764, 4.813], [2.312, 7.595, 7.556], [6.585, 7.392, 10.309], [8.291, 3.558, 5.527], [3.946, 6.265, 5.915], [4.342, 0.972, 4.038], [10.241, 2.043, 2.053], [10.586, 10.179, 4.421], [0.411, 3.055, 4.36], [8.367, 10.582, 9.27], [7.332, 7.592, 6.932], [4.564, 6.496, 8.452], [1.635, 6.193, 4.699], [10.037, 7.85, 6.765], [3.892, 6.113, 3.296], [3.09, 10.545, 6.086]], "Si": [[0.746, 2.834, 2.79], [7.546, 1.155, 9.866], [3.118, 5.578, 4.638], [5.571, 6.883, 0.78], [4.108, 10.277, 4.763], [0.469, 7.78, 0.61], [3.317, 6.318, 7.454], [7.964, 4.783, 4.502], [3.784, 0.499, 7.461], [8.994, 10.153, 4.161], [8.659, 7.587, 6.001], [2.403, 1.194, 10.047]], "Sr": [[0.342, 6.293, 8.412], [2.396, 4.733, 0.046], [6.966, 10.221, 7.136], [3.459, 8.628, 9.566], [1.846, 2.9, 6.541], [7.862, 1.874, 2.297], [10.549, 5.956, 3.119], [8.198, 9.025, 0.529], [8.23, 5.234, 0.311], [8.803, 3.379, 8.092], [5.868, 7.468, 4.515], [0.736, 10.574, 1.959], [10.643, 10.688, 8.533], [1.418, 8.58, 5.467], [5.187, 3.658, 9.007], [4.591, 0.803, 1.465], [5.864, 2.647, 5.269]]}}, "run_times": ["a learned potential's quench at 7 K/ps in LAMMPS, 4 melts to a run, 4 runs (399 to 402 atoms): 3,370 to 3,749 s each on 4 vCPUs (AMD EPYC).", "a learned potential's quench of 6 small cells in LAMMPS (80 atoms): 301 s on 4 vCPUs (AMD EPYC).", "r²SCAN relaxation, 6 runs (78 to 82 atoms): 27 to 113 s each on 16 vCPUs (Intel Xeon).", "r²SCAN single point, 6 runs (78 to 82 atoms): 10 to 18 s each on 16 vCPUs (Intel Xeon).", "HSE06 single point, 6 runs (78 to 82 atoms): 30 to 57 s each on 16 vCPUs (Intel Xeon)."]}